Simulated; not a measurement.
{"material": "Fm-3m HfN(100) on F-43m ZnPo(100)", "family": "metals on semiconductors and insulators", "design": {"substrate": "ZnPo", "film": "HfN", "fit": 1}, "method": "Our DFT code. r²SCAN+rVV10 with PAW at 480 eV and a dipole correction, on two stoichiometric slabs that meet at one interface, in vacuum. A metal's slab is about 12 Å thick, and another's about 18 to 22 Å, or less in the densest crystals. The learned potential PET-MAD, with D3, thins the strained film, relaxes each slab's far face, and searches the placings of a few stored endings. It moves a magnetic metal, and some other magnets, only as a whole, and those thin as a usual metal does. For up to three pairs of endings, DFT then relaxes up to 6 Å on each side of the interface, with the rest of the film rigid, and the same atoms of each slab alone. The values are those of the pair with the highest work of separation less the cost of its two cuts, which is the potential's less what the bare slabs gain in DFT. Band edges are the unstrained bulk crystals' in HSE06, plus spin–orbit shifts from r²SCAN in VASP where an element is as heavy as Cu (in a magnet, only with Se, Br, Te or I). They are lined up by the atoms' potentials in each slab's middle, and followed to the interface along any field there. Where a metal's carriers enter r²SCAN's own bands, they are read just behind the relaxed atoms. The crystals were relaxed once beforehand in VASP's r²SCAN+rVV10, and PET-MAD ranked their faces.", "check_against_measurements": {"summary": "The barriers were compared with published measurements on 249 pairs, whatever face was measured and with a pair's two barriers related by its measured gap, and were 0.45 eV off for electrons and 0.53 for holes (root mean square), with the largest misses on wide gaps. Their differences between two substrates under one metal beat predicting none, though for electrons only narrowly without the gaps of over 5 eV, but those between two metals on one substrate didn't: they were 0.44 eV off against 0.38, though 70% of those measured at 0.2 eV or more had the right sign. The works were compared with those of 62 pairs, mostly from liquid drops on ceramics or glass and then raised by 28% (the median by which the solid metals' calculated surface energies exceed their liquids' measured surface tensions), and were 0.76 J/m² too high on average, most of all on nitrides, SiC and diamond, and their differences were worse than predicting none (1.04 against 0.54 J/m²). The dipole is unchecked. Where two metals' barriers were calculated to differ by 0.65 eV or more, the measured difference was typically a third of that, so a ranking of metals is the calculation's, and may not hold in real contacts. The 25 electron barriers that were calculated at 0.6 eV or less, with 1.5 eV or more for holes, were 0.5 eV too low on average. About a fifth of the library was added after this comparison: most of its magnets, ordered alloys and semimetals, every crystal of over 24 atoms, and those with Pr, Nd or a noble gas. Eleven electron barriers with those metals, seven of them Cr's, were then 0.77 eV off, or 0.43 without Cr on BN, which was 2.2 eV too low. Three more were stopped unfinished.", "properties": {"electron barrier": {"bar": "missed, with an error in a change of substrate of 0.63 eV, against a bar of 0.40 and 1.31 for predicting no change", "least_change_taken_as_resolved": "0.65 eV"}, "hole barrier": {"bar": "missed, with an error in a change of substrate of 0.80 eV, against a bar of 0.40 and 1.71 for predicting no change", "least_change_taken_as_resolved": "0.8 eV"}}, "failed": {"a barrier's change between two metals on one substrate": "an error of 0.44 eV, against a bar of 0.40 and 0.38 for predicting no change", "work of separation": "an error in a change of 1.04 J/m², against a bar of 0.45 and 0.54 for predicting no change"}}, "known_limit": "Against measurements of liquid metals on crystals with a gap, this method's works of separation did worse than predicting no change. They are those of ideal, clean faces, and can be many times the measured ones, above all on diamond, SiC and nitrides.", "no_result": "ZnPo has no gap in HSE06 with spin–orbit coupling.", "run_times": ["r²SCAN+rVV10 potentials and edges of a bulk crystal in our DFT code (2 atoms): 3 s on 16 vCPUs (AMD EPYC).", "HSE06 band edges of a bulk crystal in our DFT code (2 atoms): 11 s on 16 vCPUs (AMD EPYC).", "structure search with the learned potential PET-MAD and D3 (76 atoms): 122 s on 16 vCPUs (AMD EPYC)."]}